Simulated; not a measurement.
{"formula": "K3CmSb2O6", "space_group": "P-3m1", "property": "effective masses", "method": {"name": "r²SCAN without spin–orbit coupling or phonons, as the bare bands' conductivity masses, averaged over each edge's carriers at 300 K", "program": "The DFT code and BoltzTraP2 26.3.1"}, "notes": ["A carrier's mass is the harmonic mean over directions.", "The distance to the next band is the least at one k-point, among the states within 0.1 eV of the edge.", "The masses are averaged over magnetic domains.", "The moments are held in their order, which a real crystal may have lost at 300 K. Another order, even of nearly the same energy, can halve or double a heavy mass.", "In reality an actinide's 5f bands are much changed by spin–orbit coupling and by correlation, which are left out, so the figures for any edge that is made of them are only a rough guide.", "The remaining notes are on the crystal's structure and ground state.", "Nearly all the compounds of Cm from which the hull is built are copies of like elements' compounds, so a missing competing phase is likelier than usual.", "The gap in r²SCAN is typically 20 to 30% too narrow, by our tests.", "With spin–orbit coupling a gap in r²SCAN is usually too narrow, so it needn't be nearer the real one than the gap without.", "r²SCAN can choose the wrong magnetic order, or give one to a crystal that really has none."], "caution": "Some of these results are doubtful; see the notes after them.", "values": {"electron_mass_mₑ": 0.8, "electron_masses_by_direction_mₑ": {"in the ab plane": 0.7, "along c": 1.1}, "electron_density_of_states_mass_mₑ": 1.2, "effective_density_of_conduction_states_at_300_K_per_cm3": 3.3e+19, "distance_to_the_next_conduction_band_of_its_spin_eV": 0.14, "hole_mass_mₑ": 3.2, "hole_masses_by_direction_mₑ": {"in the ab plane": 2.2, "along c": 47}, "hole_density_of_states_mass_mₑ": 3.9, "effective_density_of_valence_states_at_300_K_per_cm3": 1.9e+20, "distance_to_the_next_valence_band_of_its_spin_eV": 0.12}, "structure": {"cell": {"a": 6.138, "c": 7.139}, "sites": [["K", "1a", 0, 0, 0], ["K", "2d", "1/3", "2/3", 0.3576], ["Cm", "1b", 0, 0, 0.5], ["Sb", "2d", "1/3", "2/3", 0.8299], ["O", "6i", 0.1751, 0.8249, 0.6961]], "relaxed_in": "r²SCAN", "starting_structure": "a guess, made by putting other elements into another crystal's structure, with its cell estimated from like compounds, by learned potentials and a fit to DFT's volumes"}, "ground_state": {"method": "r²SCAN", "program": "dft", "energy_above_hull_meV_per_atom": 0, "magnetic_order": "antiferromagnetic"}, "notes_on_the_results": {"notes": ["The magnetic cell is twice as large as the crystal's primitive cell. That folds the bands, so the next band can be the same one, brought from another wavevector."], "on_the_method": {"known_error": "We have no test on magnets or on bands as narrow as its holes', whose masses depend strongly on the functional, and whose real carriers often hop as small polarons."}}, "run_times": {"this_property": ["r²SCAN single point with band energies, 6 runs (24 atoms, 90 k-points, spin-polarised): from 36 s (bands at 1 k-point) to 5.4 min (bands at 320 k-points) on 16 vCPUs, summing to 20 min.", "BoltzTraP2, band interpolation and Boltzmann transport (24 atoms, 10 bands, 520 irreducible k-points): 4 s on 4 vCPUs (AMD EPYC).", "Together these used 5.4 vCPU-hours."]}}